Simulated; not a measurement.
{"property": "nucleation of a metal on a surface: a small cluster", "metal": "Ti", "atoms": 2, "substrate": "hydroxylated α-Al₂O₃(0001), with 15.3 bridging OH per nm²", "series": ["Ti clusters on hydroxylated α-Al₂O₃(0001), with 15.3 bridging OH per nm², by the number of atoms", "Clusters of 2 atoms on hydroxylated α-Al₂O₃(0001), with 15.3 bridging OH per nm², by the metal", "Clusters of 2 Ti atoms, by the substrate"], "slab": "The slab was cut from the bulk crystal, with 4 Al–O₃–Al layers, of which the lowest is held. Each outer Al was replaced by three H. Its back is bare and relaxed. Its cell has 154 atoms.", "method": "Plane-wave PAW DFT, with a dipole correction, a 2×2 k-mesh and 0.03 eV of Gaussian smearing, from which the energies are extrapolated to none. r²SCAN+rVV10 (cutoff 570 eV) chose the structures. PBEsol (510 eV) and rev-vdW-DF2 (510 eV) relaxed those again wherever they give a value, with no wider search. All are on r²SCAN+rVV10's lattice. HSE06+D3(BJ) (510 eV) gives single points on r²SCAN+rVV10's structures. In the DFT code each final energy had a search for lower electronic states with collinear spins, which doesn't try every magnetic order. There is no spin–orbit, zero-point or thermal term, and no vibrations were calculated. The free atom is in each method's lowest state, which needn't be the real atom's.", "search": "The learned potentials PET-MAD-S v1.6.0 and PET-OMat-S v1.0.0 (with D3) and a third one relaxed 486 random, grown and altered starts, some of them as deep as the lone adatom, and any that split or came within 4.3 Å of its periodic image was dropped. r²SCAN+rVV10 at 450 eV on a 1×1 k-mesh shifted off Γ began to relax 16 of their low structures, and went on with 7, of which 3 had the full settings. A potential also chose some of the relaxations' steps, but every structure here ends on DFT's own forces (at most 0.06 eV/Å, or 0.08 in the other relaxed methods). The lone adatom was relaxed from a structure that another search had found.", "definitions": "On the learned potentials most of this metal's clusters break bonds of this surface, so flat and heaped ones aren't compared. The energies are of the lowest structure that was met by relaxing clusters onto the surface, and include any reaction, so the binding against free atoms is only a lower bound. A positive binding is a gain.", "known_errors": "This method missed our own marks against measurements. In r²SCAN+rVV10, dimers' binding on metals had a median error of 47% (0.09 eV; always guessing the measured median gives 34%), too strong in 6 of 14, with the right sign in 10 of 11 changes over 0.1 eV. Lone atoms' binding, nearly all on metals, had a median error of 26% (0.53 eV; always guessing the measured median gives 15%), too strong in 21 of 26, with the right sign in 48 of 62 changes over 0.1 eV. Whether the flat cluster of six is the lower gave the observed wetting in 50 of 59 pairs, and wrongly said 'wets' in 9 and 'does not wet' in 0, while guessing that metals alone are wetted gets 50. No nitride, silica or passivated face was among these. A search of twice the effort from another seed, on 5 random pairs of this sort, ended over 0.1 eV lower for 3 of 10 structures and as much higher for 1 (by at most 0.6 eV, or 4% of that one's binding against free atoms).", "doubts": ["Some of these results are doubtful; see the notes after them."], "energies_eV": {"binding per atom, against lone adatoms": {"r²SCAN+rVV10": -1.44, "PBEsol": -1.54, "rev-vdW-DF2": -1.71, "HSE06+D3(BJ)": -1.22}, "energy per atom over the bulk metal": {"r²SCAN+rVV10": 0.11, "PBEsol": 0.69, "rev-vdW-DF2": 0.41}, "binding per atom, against free atoms": {"r²SCAN+rVV10": 4.76, "PBEsol": 5.13, "rev-vdW-DF2": 4.98, "HSE06+D3(BJ)": 4.6}}, "agreement_on_the_sign": {"binding per atom, against lone adatoms": "all 4 methods agree"}, "structures_in_r²SCAN+rVV10": {"surface_cell_ang": [[12.58, 0.0], [-6.29, 10.89]], "lowest": {"shape": "a line", "distances_between_neighbours_ang": [2.69], "each_atom's_nearest_in_the_slab_ang": ["H 1.93, O 1.93, O 1.93, H 2.00, H 2.01, O 2.08", "H 1.91, O 1.95, O 2.14"], "heights_over_the_clean_slab's_highest_atom_but_H_ang": [1.2, 1.45], "slab_bonds_parted": {"H–O": 4}, "largest_move_of_a_slab_atom_but_H_ang": 0.24, "bader_charge_e": 2.88, "atoms'_Hirshfeld_moments_muB": [1.3, 2.1], "moment_of_the_cell_muB": 4.0, "highest_filled_and_lowest_empty_level_on_the_mesh_from_the_vacuum_eV": [-2.95, -2.08], "binding_within_the_cluster_lifted_off_and_frozen_eV": 1.33, "binding_of_that_frozen_cluster_to_the_slab_eV": 8.2, "distance_to_its_periodic_image_ang": 9.9, "atoms_from_its_middle_ang": ["Ti 1.34 0.05 -0.12", "Ti -1.34 -0.05 0.12"], "nearest_slab_atoms_ang": ["H 0.10 0.29 1.33", "O 1.24 -1.44 -1.35", "O 2.26 1.26 -1.31", "O -0.24 0.60 -1.36", "H 2.72 -0.10 1.31", "H 2.88 -0.75 0.88", "O -1.33 -1.74 -1.19", "O -3.09 0.15 -1.29", "H -2.56 0.95 -1.54", "H 3.26 -0.61 -1.45", "H -0.80 -2.53 -1.02", "Al 0.80 1.77 -2.25", "Al -0.04 -0.84 -2.60", "Al -2.80 -1.42 -2.27", "O 4.14 -0.98 -1.37", "H -2.04 3.09 -0.48", "O -2.20 2.79 -1.38"]}}, "states_in_HSE06+D3(BJ)": {"lowest": {"moment_of_the_cell_muB": 4.0, "highest_filled_and_lowest_empty_level_on_the_mesh_from_the_vacuum_eV": [-3.2, -1.55]}, "clean slab": {"band_edges_from_the_vacuum_on_a_3x3_mesh_through_Gamma_eV": [-6.32, -0.63]}}, "lone_adatom": {"binding_against_the_free_atom_eV": {"r²SCAN+rVV10": 6.21, "PBEsol": 6.67, "rev-vdW-DF2": 6.68, "HSE06+D3(BJ)": 5.82}, "in_r²SCAN+rVV10": {"each_atom's_nearest_in_the_slab_ang": ["H 1.76, O 1.78, O 1.80, O 1.81"], "heights_over_the_clean_slab's_highest_atom_but_H_ang": [0.99], "slab_bonds_parted": {"H–O": 4}, "largest_move_of_a_slab_atom_but_H_ang": 0.17, "bader_charge_e": 2.13, "atoms'_Hirshfeld_moments_muB": [0.0], "moment_of_the_cell_muB": 0.0, "highest_filled_and_lowest_empty_level_on_the_mesh_from_the_vacuum_eV": [-6.28, -2.19]}}, "free_atom's_unpaired_electrons": {"r²SCAN+rVV10": 4.0, "PBEsol": 4.0, "rev-vdW-DF2": 3.5, "HSE06+D3(BJ)": 2.0}, "bulk_metal_cohesive_energy_eV": {"r²SCAN+rVV10": 4.88, "PBEsol": 5.82, "rev-vdW-DF2": 5.38}, "clean_slab_in_r²SCAN+rVV10": {"band_edges_from_the_vacuum_on_a_3x3_mesh_through_Gamma_eV": [-5.57, -0.57]}, "notes_on_the_results": {"doubts": ["The lone adatom has released an H₂ molecule. So a binding against lone adatoms counts that gain for every one of them, and doesn't say how atoms bind when they meet on the intact surface.", "On the learned potentials, bonds of the slab parted under 53% of the clusters of four that were let down on it. Such structures are many, so a lower one may well have been missed, for the lone adatom too."]}, "run_times": ["relaxations with a learned potential, and not DFT, 3 runs (155 to 156 atoms): 5 to 11 s each on one shared H100.", "search for a cluster's structures on the learned potential PET-MAD-S v1.6.0, 2 runs (155 to 156 atoms): 1,065 to 1,150 s each on 8 vCPUs (AMD EPYC, Intel Xeon).", "search for a cluster's structures on the learned potential PET-OMat-S v1.0.0, 2 runs (155 to 156 atoms): 993 to 1,486 s each on 8 vCPUs (AMD EPYC, Intel Xeon).", "r²SCAN+rVV10 points of a first look at a cluster, in the DFT code, 11 runs (155 to 156 atoms): 269 to 1,271 s each on 8 vCPUs (AMD EPYC, Intel Xeon).", "r²SCAN+rVV10 points of a first look at a cluster (first steps chosen on PET-MAD-S v1.6.0, corrected to them), in the DFT code, 2 runs (155 to 156 atoms): 247 to 591 s each on 8 vCPUs (AMD EPYC, AMD EPYC 9755).", "r²SCAN+rVV10 points of a first look at a cluster (first steps chosen on PET-OMat-S v1.0.0, corrected to them), in the DFT code, 3 runs (155 to 156 atoms): 303 to 1,179 s each on 8 vCPUs (AMD EPYC, Intel Xeon).", "r²SCAN+rVV10 points that relax a cluster (first steps chosen on PET-OMat-S v1.0.0, corrected to them), in the DFT code, 2 runs (156 atoms): 924 to 1,647 s each on 8 vCPUs (AMD EPYC 9755).", "r²SCAN+rVV10 points that relax a cluster (first steps chosen on PET-MAD-S v1.6.0, corrected to them), in the DFT code (156 atoms): 558 s on 8 vCPUs (AMD EPYC 9755).", "r²SCAN+rVV10 points that relax a cluster, with the search for lower states (first steps chosen on PET-OMat-S v1.0.0, corrected to them), in the DFT code (156 atoms): 6,768 s on 16 vCPUs (Intel Xeon).", "search for a cluster's structures at the lone adatom's depth, on the learned potential PET-MAD-S v1.6.0, 2 runs (156 atoms): 265 to 350 s each on 16 vCPUs (AMD EPYC).", "search for a cluster's structures at the lone adatom's depth, on the learned potential PET-OMat-S v1.0.0, 2 runs (156 atoms): 198 to 226 s each on 16 vCPUs (AMD EPYC).", "r²SCAN+rVV10 points of a first look at a cluster (first steps chosen on PET-MAD-S v1.6.0, corrected to them), in the DFT code, 4 runs (156 atoms): 27 to 52 s each on one H100.", "r²SCAN+rVV10 points of a first look at a cluster (first steps chosen on PET-OMat-S v1.0.0, corrected to them), in the DFT code, 4 runs (156 atoms): 19 to 41 s each on one H100.", "r²SCAN+rVV10 points that relax a cluster (first steps chosen on PET-OMat-S v1.0.0, corrected to them), in the DFT code, 2 runs (156 atoms): 38 s each on one H100.", "r²SCAN+rVV10 points that relax a cluster (first steps chosen on PET-MAD-S v1.6.0, corrected to them), in the DFT code, 2 runs (156 atoms): 26 to 35 s each on one H100.", "r²SCAN+rVV10 points that relax a cluster, with the search for lower states (first steps chosen on PET-OMat-S v1.0.0, corrected to them), in the DFT code (156 atoms): 54 s on one H100.", "r²SCAN+rVV10 points that relax a cluster, with the search for lower states (first steps chosen on PET-MAD-S v1.6.0, corrected to them), in the DFT code (156 atoms): 46 s on one H100.", "PBEsol points that relax a cluster, with the search for lower states (first steps chosen on PET-MAD-S v1.6.0, corrected to them), in the DFT code (156 atoms): 60 s on one H100.", "rev-vdW-DF2 points that relax a cluster, with the search for lower states (first steps chosen on PET-MAD-S v1.6.0, corrected to them), in the DFT code (156 atoms): 81 s on one H100.", "HSE06+D3(BJ) single point of a cluster on its slab, with the search for lower states, in the DFT code, 2 runs (155 to 156 atoms): 47 to 107 s each on one H100.", "r²SCAN+rVV10 single points of a cluster lifted off its slab, with the search for lower states, in the DFT code (2 atoms): 18 s on one H100.", "r²SCAN+rVV10 relaxation of a clean slab (154 atoms): 156 s on 16 vCPUs (AMD EPYC).", "test of whether clusters break a slab's bonds, on the learned potential PET-MAD-S v1.6.0 (158 atoms): 442 s on 4 vCPUs (Intel Xeon).", "test of whether clusters break a slab's bonds, on the learned potential PET-OMat-S v1.0.0 (158 atoms): 277 s on 4 vCPUs (Intel Xeon).", "drawing of a cluster's random starts, 5 runs (155 to 157 atoms): 1 to 2 s each on 4 vCPUs (AMD EPYC, Intel Xeon).", "r²SCAN+rVV10 points that relax a cluster, in the DFT code, 4 runs (155 atoms): 337 to 2,379 s each on 8 vCPUs (AMD EPYC, Intel Xeon).", "r²SCAN+rVV10 points that relax a cluster, with the search for lower states, in the DFT code, 2 runs (155 atoms): 1,569 to 2,195 s each on 16 vCPUs (Intel Xeon).", "PBEsol relaxation of a clean slab, 2 runs (154 atoms): 37 to 89 s each on 16 vCPUs (AMD EPYC).", "PBEsol points that relax a cluster, with the search for lower states, in the DFT code (155 atoms): 808 s on 16 vCPUs (Intel Xeon Platinum 8488C).", "rev-vdW-DF2 relaxation of a clean slab, 2 runs (154 atoms): 47 to 117 s each on 16 vCPUs (AMD EPYC).", "rev-vdW-DF2 points that relax a cluster, with the search for lower states, in the DFT code (155 atoms): 712 s on 16 vCPUs (AMD EPYC 9755).", "HSE06+D3(BJ) single point of a cluster on its slab, with the search for lower states, in the DFT code (155 atoms): 3,210 s on 32 vCPUs (Intel Xeon).", "r²SCAN+rVV10 points that relax a cluster, with the search for lower states, in the DFT code (155 atoms): 19 s on one H100.", "PBEsol points that relax a cluster, with the search for lower states, in the DFT code (155 atoms): 25 s on one H100.", "rev-vdW-DF2 points that relax a cluster, with the search for lower states, in the DFT code (155 atoms): 39 s on one H100.", "r²SCAN+rVV10 single point of a clean slab, with the search for lower states, in the DFT code (154 atoms): 119 s on 16 vCPUs (AMD EPYC).", "r²SCAN+rVV10 states of a free atom in the DFT code (1 atoms): 54 s on 8 vCPUs (AMD EPYC).", "r²SCAN+rVV10 relaxation of a bulk metal in the DFT code (2 atoms): 18 s on 8 vCPUs (AMD EPYC).", "r²SCAN+rVV10 single point of a clean slab, for its band edges, in the DFT code (154 atoms): 10 s on one H200.", "PBEsol single point of a clean slab, with the search for lower states, in the DFT code (154 atoms): 77 s on 16 vCPUs (AMD EPYC).", "PBEsol states of a free atom in the DFT code (1 atoms): 69 s on 8 vCPUs (AMD EPYC).", "PBEsol relaxation of a bulk metal in the DFT code (2 atoms): 9 s on 8 vCPUs (AMD EPYC).", "rev-vdW-DF2 single point of a clean slab, with the search for lower states, in the DFT code (154 atoms): 87 s on 16 vCPUs (AMD EPYC).", "rev-vdW-DF2 states of a free atom in the DFT code (1 atoms): 124 s on 8 vCPUs (AMD EPYC).", "rev-vdW-DF2 relaxation of a bulk metal in the DFT code (2 atoms): 12 s on 8 vCPUs (AMD EPYC).", "HSE06+D3(BJ) single point of a clean slab, with the search for lower states, in the DFT code (154 atoms): 43 s on one H200.", "HSE06+D3(BJ) states of a free atom in the DFT code (1 atoms): 41 s on 8 vCPUs (AMD EPYC).", "HSE06+D3(BJ) single point of a clean slab, for its band edges, in the DFT code (154 atoms): 13 s on one H100."]}